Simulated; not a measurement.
{"formula": "LaRuH5", "space_group": "P2_1/m", "property": "Bader charges", "method": {"name": "r²SCAN, with Bader's analysis of the density", "program": "our DFT code", "known_error": "In our tests on over 100 crystals, our DFT code's and VASP's mean charges of an element differed by 0.01 e in the median, and by about 0.3 e at most, in perchlorates, where our DFT code's match a calculation with all the electrons."}, "notes": ["A Bader charge is not an oxidation state: in a salt it's usually smaller, and in an alloy it also counts how the atoms share the space.", "Our own script averages the atoms' charges, and gives any maximum of the density on a bond between two like atoms of a non-metal or metalloid to those atoms.", "Electrons between the atoms, as in an electride, count as an atom's unless the density has a maximum there."], "structure": {"cell": {"a": 4.719, "b": 4.709, "c": 6.381, "beta": 110.76}, "sites": [["La", "2e", 0.1303, 0.25, 0.282], ["Ru", "2e", 0.3765, 0.25, 0.8303], ["H", "2e", 0.0046, 0.25, 0.6877], ["H", "4f", 0.2972, 0.5162, 0.009], ["H", "4f", 0.3692, -0.0008, 0.643]], "relaxed_in": "r²SCAN", "starting_structure": "a guess, made by putting other elements into another crystal's structure, and relaxing or resizing it with learned potentials"}, "values": {"mean_charges_e": {"La": 1.85, "Ru": 0.2, "H": -0.41}, "mean_basin_volumes_Å3": {"La": 20.0, "Ru": 16.4, "H": 6.0}}, "ground_state": {"method": "r²SCAN", "program": "our DFT code", "energy_above_hull_meV_per_atom": 0, "magnetic_order": "none"}, "run_times": {"this_property": ["Our DFT code, r²SCAN single point with Bader charges (14 atoms, 672 k-points): 15 s on 16 vCPUs (Intel Xeon)."]}}